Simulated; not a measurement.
{"series": "Reactions of SiBr4 in the gas: exchange at Si–Br", "what_changes": "the other molecule", "about": "These values are gathered from the members' own records, and the series may have further members that aren't given here. A pair of members is compared in the methods that have both. The methods disagree on it if two put it in opposite orders, each by more than any stated margin, and it's otherwise too close to tell if one is within that margin. Signs are counted likewise. A percentage is null where the mean size is within the margin. Agreement between methods doesn't show that they're right.", "quantities": [{"quantity": "the reaction's enthalpy at 298 K, in kJ/mol", "methods_and_checks": ["Single points in def2-TZVPD in PySCF, on ωB97X-D3(BJ) structures (or in a few cases ωB97X-V's) that the learned potential OrbMol-v2 proposed, with harmonic thermal terms. Each is one reaction of free molecules in the gas, which was listed by rule, and the pair may react faster in another way. Against measurements on small molecules, ωB97M-V missed three of our five marks. Its reaction enthalpies are off by 7 kJ/mol on average (8%) in 27 cases with no transition metal, which passed, and by 20 (24%) in 14 with one, which missed. Its 16 rates of abstraction are off threefold on average, which passed. Its 12 other rates are off twentyfold, and their changes between like cases by 106%, which missed. The worst are its only two of transition metals: Ti(NMe2)4 with NH3 is ten million times too slow, for no known reason, and Fe(CO)4 with H2, which changes spin, 20,000 times too fast. Its 20 activation energies are off by 7 kJ/mol (42%), which missed. In that order CCSD(T), which lacks that Ti case, is off by 6%, 16%, elevenfold, eightfold and 21%. Four more cases have no calculated rate. Nearly all the rates are of silanes and germanes, and none is of Mo, W, Ru, Rh or Ir, nor of an exchange between centres, a silylation, an addition to an oxo or a transfer of O."], "members": [{"member": "SiBr4 + (CH3)2NNH2 → SiBr3NHN(CH3)2 + HBr", "note": "Its own record has doubts.", "ωB97M-V": -2.0, "PW6B95-D3(BJ)": 3.5, "PBE0-D3(BJ)": 3.7, "r²SCAN-D4": 1.7}, {"member": "SiBr4 + (CH3)3CNH2 → SiBr3NHC(CH3)3 + HBr", "ωB97M-V": 0.8, "PW6B95-D3(BJ)": 4.2, "PBE0-D3(BJ)": 6.1, "r²SCAN-D4": 6.4}, {"member": "SiBr4 + Al(C2H5)3 → SiBr3CH2CH3 + Al(C2H5)2Br", "ωB97M-V": -125.1, "PW6B95-D3(BJ)": -123.5, "PBE0-D3(BJ)": -124.9, "r²SCAN-D4": -124.8}, {"member": "SiBr4 + Al(CH3)2Cl → SiBr3Cl + Al(CH3)2Br", "ωB97M-V": -5.1, "PW6B95-D3(BJ)": -3.9, "PBE0-D3(BJ)": -4.4, "r²SCAN-D4": -4.8}, {"member": "SiBr4 + Al(CH3)3 → SiBr3CH3 + Al(CH3)2Br", "ωB97M-V": -110.9, "PW6B95-D3(BJ)": -108.7, "PBE0-D3(BJ)": -110.7, "r²SCAN-D4": -111.8}, {"member": "SiBr4 + Al(N(CH3)2)3 → SiBr3N(CH3)2 + Al(N(CH3)2)2Br", "ωB97M-V": -79.4, "PW6B95-D3(BJ)": -75.8, "PBE0-D3(BJ)": -78.5, "r²SCAN-D4": -75.8}, {"member": "SiBr4 + AlCl3 → SiBr3Cl + AlBrCl2", "ωB97M-V": -4.7, "PW6B95-D3(BJ)": -3.9, "PBE0-D3(BJ)": -4.1, "r²SCAN-D4": -4.3}, {"member": "SiBr4 + AlH(CH3)2 → SiHBr3 + Al(CH3)2Br", "note": "Its own record has doubts.", "ωB97M-V": -91.2, "PW6B95-D3(BJ)": -91.2, "PBE0-D3(BJ)": -91.5, "r²SCAN-D4": -94.4}, {"member": "SiBr4 + AlH3 → SiHBr3 + AlH2Br", "note": "Its own record has doubts.", "ωB97M-V": -81.3, "PW6B95-D3(BJ)": -81.8, "PBE0-D3(BJ)": -81.5, "r²SCAN-D4": -85.1}, {"member": "SiBr4 + AlI3 → SiBr3I + AlBrI2", "ωB97M-V": 1.9, "PW6B95-D3(BJ)": 1.3, "PBE0-D3(BJ)": 1.7, "r²SCAN-D4": 1.6}, {"member": "SiBr4 + BCl3 → SiBr3Cl + BBrCl2", "ωB97M-V": 5.9, "PW6B95-D3(BJ)": 6.9, "PBE0-D3(BJ)": 6.8, "r²SCAN-D4": 5.3}, {"member": "SiBr4 + BH3 → SiHBr3 + BH2Br", "ωB97M-V": -8.0, "PW6B95-D3(BJ)": -10.9, "PBE0-D3(BJ)": -12.0, "r²SCAN-D4": -13.1}, {"member": "SiBr4 + CH3C(O)OH → SiBr3OC(CH3)(O) + HBr", "note": "Its own record has doubts.", "ωB97M-V": -8.1, "PW6B95-D3(BJ)": -2.5, "PBE0-D3(BJ)": 3.1, "r²SCAN-D4": -5.8}, {"member": "SiBr4 + CH3CH(CH3)OH → SiBr3OCH(CH3)2 + HBr", "note": "Its own record has doubts.", "ωB97M-V": -41.3, "PW6B95-D3(BJ)": -36.1, "PBE0-D3(BJ)": -31.7, "r²SCAN-D4": -39.5}, {"member": "SiBr4 + CH3CH2OH → SiBr3OCH2CH3 + HBr", "note": "Its own record has doubts.", "ωB97M-V": -39.2, "PW6B95-D3(BJ)": -33.9, "PBE0-D3(BJ)": -29.6, "r²SCAN-D4": -38.3}, {"member": "SiBr4 + CH3OH → SiBr3OCH3 + HBr", "ωB97M-V": -37.3, "PW6B95-D3(BJ)": -31.7, "PBE0-D3(BJ)": -27.3, "r²SCAN-D4": -36.4}, {"member": "SiBr4 + CH3SH → SiBr3SCH3 + HBr", "note": "Its own record has doubts.", "ωB97M-V": 14.5, "PW6B95-D3(BJ)": 13.7, "PBE0-D3(BJ)": 11.3, "r²SCAN-D4": 12.7}, {"member": "SiBr4 + Ga(CH3)3 → SiBr3CH3 + Ga(CH3)2Br", "ωB97M-V": -98.6, "PW6B95-D3(BJ)": -98.3, "PBE0-D3(BJ)": -99.7, "r²SCAN-D4": -100.8}, {"member": "SiBr4 + GeH4 → SiHBr3 + GeH3Br", "ωB97M-V": 6.8, "PW6B95-D3(BJ)": 5.7, "PBE0-D3(BJ)": 6.2, "r²SCAN-D4": 7.4}, {"member": "SiBr4 + H2O2 → SiBr3OOH + HBr", "ωB97M-V": -13.2, "PW6B95-D3(BJ)": -7.4, "PBE0-D3(BJ)": -2.6, "r²SCAN-D4": -15.9}, {"member": "SiBr4 + HCOOH → SiBr3OCHO + HBr", "note": "Its own record has doubts.", "ωB97M-V": -3.6, "PW6B95-D3(BJ)": 2.1, "PBE0-D3(BJ)": 7.7, "r²SCAN-D4": -1.1}, {"member": "SiBr4 + HCl → SiBr3Cl + HBr", "ωB97M-V": -6.5, "PW6B95-D3(BJ)": -4.9, "PBE0-D3(BJ)": -4.0, "r²SCAN-D4": -6.7}, {"member": "SiBr4 + HI → SiBr3I + HBr", "ωB97M-V": 12.7, "PW6B95-D3(BJ)": 9.4, "PBE0-D3(BJ)": 8.4, "r²SCAN-D4": 11.7}, {"member": "SiBr4 + HN(CH3)2 → SiBr3N(CH3)2 + HBr", "ωB97M-V": 0.4, "PW6B95-D3(BJ)": 5.9, "PBE0-D3(BJ)": 6.0, "r²SCAN-D4": 4.8}, {"member": "SiBr4 + In(CH3)3 → SiBr3CH3 + In(CH3)2Br", "ωB97M-V": -116.8, "PW6B95-D3(BJ)": -117.5, "PBE0-D3(BJ)": -118.8, "r²SCAN-D4": -121.5}, {"member": "SiBr4 + N2H4 → SiBr3NHNH2 + HBr", "ωB97M-V": 1.7, "PW6B95-D3(BJ)": 6.5, "PBE0-D3(BJ)": 6.1, "r²SCAN-D4": 1.9}, {"member": "SiBr4 + PH3 → PH2SiBr3 + HBr", "ωB97M-V": 55.6, "PW6B95-D3(BJ)": 53.6, "PBE0-D3(BJ)": 47.6, "r²SCAN-D4": 52.2}, {"member": "SiBr4 + Si2Cl6 → SiBr3SiCl3 + SiBrCl3", "ωB97M-V": -7.5, "PW6B95-D3(BJ)": -7.9, "PBE0-D3(BJ)": -8.0, "r²SCAN-D4": -7.8}, {"member": "SiBr4 + Si2H6 → SiH3SiBr3 + SiH3Br", "ωB97M-V": -12.4, "PW6B95-D3(BJ)": -12.9, "PBE0-D3(BJ)": -12.8, "r²SCAN-D4": -11.4}, {"member": "SiBr4 + Si2H6 → SiHBr3 + SiH3SiH2Br", "ωB97M-V": -4.8, "PW6B95-D3(BJ)": -4.7, "PBE0-D3(BJ)": -5.1, "r²SCAN-D4": -4.5}, {"member": "SiBr4 + SiCl4 → SiBr3Cl + SiBrCl3", "ωB97M-V": 1.2, "PW6B95-D3(BJ)": 1.6, "PBE0-D3(BJ)": 1.4, "r²SCAN-D4": 1.3}, {"member": "SiBr4 + SiH(CH3)3 → SiHBr3 + SiBr(CH3)3", "ωB97M-V": -32.0, "PW6B95-D3(BJ)": -29.6, "PBE0-D3(BJ)": -31.5, "r²SCAN-D4": -31.7}, {"member": "SiBr4 + SiH2Cl2 → SiBr3Cl + SiH2BrCl", "ωB97M-V": -0.7, "PW6B95-D3(BJ)": 0.1, "PBE0-D3(BJ)": -0.4, "r²SCAN-D4": -0.9}, {"member": "SiBr4 + SiH2Cl2 → SiHBr3 + SiHBrCl2", "ωB97M-V": -7.7, "PW6B95-D3(BJ)": -7.2, "PBE0-D3(BJ)": -7.9, "r²SCAN-D4": -9.1}, {"member": "SiBr4 + SiH2Cl2 → SiHCl2SiBr3 + HBr", "ωB97M-V": 80.9, "PW6B95-D3(BJ)": 74.0, "PBE0-D3(BJ)": 66.7, "r²SCAN-D4": 74.3}, {"member": "SiBr4 + SiH2I2 → SiBr3I + SiH2BrI", "ωB97M-V": 1.6, "PW6B95-D3(BJ)": 0.8, "PBE0-D3(BJ)": 1.3, "r²SCAN-D4": 2.0}, {"member": "SiBr4 + SiH3N(CH3)2 → SiBr3N(CH3)2 + SiH3Br", "note": "Its own record has doubts.", "ωB97M-V": -35.8, "PW6B95-D3(BJ)": -33.6, "PBE0-D3(BJ)": -34.8, "r²SCAN-D4": -34.2}, {"member": "SiBr4 + SiH4 → SiH3SiBr3 + HBr", "ωB97M-V": 77.1, "PW6B95-D3(BJ)": 71.3, "PBE0-D3(BJ)": 63.8, "r²SCAN-D4": 70.8}, {"member": "SiBr4 + SiHCl3 → SiBr3SiCl3 + HBr", "ωB97M-V": 79.8, "PW6B95-D3(BJ)": 72.8, "PBE0-D3(BJ)": 65.5, "r²SCAN-D4": 73.6}, {"member": "SiBr4 + TiCl4 → SiBr3Cl + TiBrCl3", "ωB97M-V": -5.2, "PW6B95-D3(BJ)": -6.2, "PBE0-D3(BJ)": -5.3, "r²SCAN-D4": -6.6}, {"member": "SiBr4 + Zn(C2H5)2 → SiBr3CH2CH3 + Zn(C2H5)Br", "ωB97M-V": -126.5, "PW6B95-D3(BJ)": -125.2, "PBE0-D3(BJ)": -126.4, "r²SCAN-D4": -123.8}], "agreement": {"margin": 4.0, "all methods": {"on_each_member's_sign": {"agree": 27, "disagree": 0, "too_close_to_tell": 14}, "on_each_pair's_order": {"agree": 670, "disagree": 9, "too_close_to_tell": 141}}, "PW6B95-D3(BJ) against ωB97M-V": {"on_each_member's_sign": {"agree": 29, "disagree": 0, "too_close_to_tell": 12}, "on_each_pair's_order": {"agree": 695, "disagree": 0, "too_close_to_tell": 125}, "mean_difference": 0.929, "mean_absolute_difference_as_percent_of_the_mean_size": 7.4, "mean_absolute_difference_in_changes_between_members_as_percent_of_their_mean_size": 6.8}, "PBE0-D3(BJ) against ωB97M-V": {"on_each_member's_sign": {"agree": 29, "disagree": 0, "too_close_to_tell": 12}, "on_each_pair's_order": {"agree": 677, "disagree": 7, "too_close_to_tell": 136}, "mean_difference": 0.583, "mean_absolute_difference_as_percent_of_the_mean_size": 11.0, "mean_absolute_difference_in_changes_between_members_as_percent_of_their_mean_size": 11.6}, "r²SCAN-D4 against ωB97M-V": {"on_each_member's_sign": {"agree": 32, "disagree": 0, "too_close_to_tell": 9}, "on_each_pair's_order": {"agree": 707, "disagree": 0, "too_close_to_tell": 113}, "mean_difference": -0.449, "mean_absolute_difference_as_percent_of_the_mean_size": 6.0, "mean_absolute_difference_in_changes_between_members_as_percent_of_their_mean_size": 5.9}}}, {"quantity": "the enthalpy of the fastest path's highest saddle over the free reactants at 298 K, in kJ/mol", "methods_and_checks": ["Single points in def2-TZVPD in PySCF, on ωB97X-D3(BJ) structures (or in a few cases ωB97X-V's) that the learned potential OrbMol-v2 proposed, with harmonic thermal terms. Each is one reaction of free molecules in the gas, which was listed by rule, and the pair may react faster in another way. Against measurements on small molecules, ωB97M-V missed three of our five marks. Its reaction enthalpies are off by 7 kJ/mol on average (8%) in 27 cases with no transition metal, which passed, and by 20 (24%) in 14 with one, which missed. Its 16 rates of abstraction are off threefold on average, which passed. Its 12 other rates are off twentyfold, and their changes between like cases by 106%, which missed. The worst are its only two of transition metals: Ti(NMe2)4 with NH3 is ten million times too slow, for no known reason, and Fe(CO)4 with H2, which changes spin, 20,000 times too fast. Its 20 activation energies are off by 7 kJ/mol (42%), which missed. In that order CCSD(T), which lacks that Ti case, is off by 6%, 16%, elevenfold, eightfold and 21%. Four more cases have no calculated rate. Nearly all the rates are of silanes and germanes, and none is of Mo, W, Ru, Rh or Ir, nor of an exchange between centres, a silylation, an addition to an oxo or a transfer of O."], "members": [{"member": "SiBr4 + (CH3)2NNH2 → SiBr3NHN(CH3)2 + HBr", "note": "Its own record has doubts.", "ωB97M-V": 47.3, "PW6B95-D3(BJ)": 50.6, "PBE0-D3(BJ)": 44.1, "r²SCAN-D4": 46.8}, {"member": "SiBr4 + (CH3)3CNH2 → SiBr3NHC(CH3)3 + HBr", "ωB97M-V": 33.4, "PW6B95-D3(BJ)": 35.1, "PBE0-D3(BJ)": 28.8, "r²SCAN-D4": 34.8}, {"member": "SiBr4 + Al(C2H5)3 → SiBr3CH2CH3 + Al(C2H5)2Br", "ωB97M-V": 71.7, "PW6B95-D3(BJ)": 59.4, "PBE0-D3(BJ)": 62.5, "r²SCAN-D4": 71.6}, {"member": "SiBr4 + Al(CH3)2Cl → SiBr3Cl + Al(CH3)2Br", "ωB97M-V": 59.5, "PW6B95-D3(BJ)": 50.3, "PBE0-D3(BJ)": 49.7, "r²SCAN-D4": 58.7}, {"member": "SiBr4 + Al(CH3)3 → SiBr3CH3 + Al(CH3)2Br", "ωB97M-V": 75.3, "PW6B95-D3(BJ)": 65.6, "PBE0-D3(BJ)": 65.5, "r²SCAN-D4": 73.5}, {"member": "SiBr4 + Al(N(CH3)2)3 → SiBr3N(CH3)2 + Al(N(CH3)2)2Br", "ωB97M-V": 7.0, "PW6B95-D3(BJ)": 2.5, "PBE0-D3(BJ)": 6.6, "r²SCAN-D4": 15.2}, {"member": "SiBr4 + AlCl3 → SiBr3Cl + AlBrCl2", "ωB97M-V": 58.0, "PW6B95-D3(BJ)": 47.5, "PBE0-D3(BJ)": 47.3, "r²SCAN-D4": 56.4}, {"member": "SiBr4 + AlH(CH3)2 → SiHBr3 + Al(CH3)2Br", "note": "Its own record has doubts.", "ωB97M-V": -4.0, "PW6B95-D3(BJ)": -11.1, "PBE0-D3(BJ)": -12.7, "r²SCAN-D4": -5.3}, {"member": "SiBr4 + AlH3 → SiHBr3 + AlH2Br", "note": "Its own record has doubts.", "ωB97M-V": 5.3, "PW6B95-D3(BJ)": -7.4, "PBE0-D3(BJ)": -9.4, "r²SCAN-D4": -3.7}, {"member": "SiBr4 + AlI3 → SiBr3I + AlBrI2", "ωB97M-V": 69.9, "PW6B95-D3(BJ)": 53.4, "PBE0-D3(BJ)": 53.8, "r²SCAN-D4": 70.7}, {"member": "SiBr4 + BCl3 → SiBr3Cl + BBrCl2", "ωB97M-V": 139.1, "PW6B95-D3(BJ)": 133.2, "PBE0-D3(BJ)": 127.0, "r²SCAN-D4": 138.1}, {"member": "SiBr4 + BH3 → SiHBr3 + BH2Br", "ωB97M-V": 56.6, "PW6B95-D3(BJ)": 40.4, "PBE0-D3(BJ)": 32.9, "r²SCAN-D4": 40.0}, {"member": "SiBr4 + CH3C(O)OH → SiBr3OC(CH3)(O) + HBr", "note": "Its own record has doubts.", "ωB97M-V": 53.0, "PW6B95-D3(BJ)": 55.2, "PBE0-D3(BJ)": 48.2, "r²SCAN-D4": 42.9}, {"member": "SiBr4 + CH3CH(CH3)OH → SiBr3OCH(CH3)2 + HBr", "note": "Its own record has doubts.", "ωB97M-V": 43.3, "PW6B95-D3(BJ)": 45.4, "PBE0-D3(BJ)": 41.7, "r²SCAN-D4": 39.7}, {"member": "SiBr4 + CH3CH2OH → SiBr3OCH2CH3 + HBr", "note": "Its own record has doubts.", "ωB97M-V": 48.4, "PW6B95-D3(BJ)": 50.2, "PBE0-D3(BJ)": 46.7, "r²SCAN-D4": 44.3}, {"member": "SiBr4 + CH3OH → SiBr3OCH3 + HBr", "ωB97M-V": 56.4, "PW6B95-D3(BJ)": 59.4, "PBE0-D3(BJ)": 55.0, "r²SCAN-D4": 51.4}, {"member": "SiBr4 + CH3SH → SiBr3SCH3 + HBr", "note": "Its own record has doubts.", "ωB97M-V": 112.6, "PW6B95-D3(BJ)": 101.0, "PBE0-D3(BJ)": 89.2, "r²SCAN-D4": 92.1}, {"member": "SiBr4 + Ga(CH3)3 → SiBr3CH3 + Ga(CH3)2Br", "ωB97M-V": 101.7, "PW6B95-D3(BJ)": 94.2, "PBE0-D3(BJ)": 93.2, "r²SCAN-D4": 98.7}, {"member": "SiBr4 + GeH4 → SiHBr3 + GeH3Br", "ωB97M-V": 192.5, "PW6B95-D3(BJ)": 177.0, "PBE0-D3(BJ)": 172.1, "r²SCAN-D4": 178.5}, {"member": "SiBr4 + H2O2 → SiBr3OOH + HBr", "ωB97M-V": 87.8, "PW6B95-D3(BJ)": 88.3, "PBE0-D3(BJ)": 82.1, "r²SCAN-D4": 72.1}, {"member": "SiBr4 + HCOOH → SiBr3OCHO + HBr", "note": "Its own record has doubts.", "ωB97M-V": 72.0, "PW6B95-D3(BJ)": 73.4, "PBE0-D3(BJ)": 66.5, "r²SCAN-D4": 61.3}, {"member": "SiBr4 + HCl → SiBr3Cl + HBr", "ωB97M-V": 164.8, "PW6B95-D3(BJ)": 155.7, "PBE0-D3(BJ)": 146.7, "r²SCAN-D4": 146.2}, {"member": "SiBr4 + HI → SiBr3I + HBr", "ωB97M-V": 181.5, "PW6B95-D3(BJ)": 161.5, "PBE0-D3(BJ)": 152.7, "r²SCAN-D4": 156.8}, {"member": "SiBr4 + HN(CH3)2 → SiBr3N(CH3)2 + HBr", "ωB97M-V": 12.0, "PW6B95-D3(BJ)": 17.7, "PBE0-D3(BJ)": 9.5, "r²SCAN-D4": 12.8}, {"member": "SiBr4 + In(CH3)3 → SiBr3CH3 + In(CH3)2Br", "ωB97M-V": 90.7, "PW6B95-D3(BJ)": 84.0, "PBE0-D3(BJ)": 85.3, "r²SCAN-D4": 89.1}, {"member": "SiBr4 + N2H4 → SiBr3NHNH2 + HBr", "ωB97M-V": 33.1, "PW6B95-D3(BJ)": 35.8, "PBE0-D3(BJ)": 27.7, "r²SCAN-D4": 26.3}, {"member": "SiBr4 + PH3 → PH2SiBr3 + HBr", "ωB97M-V": 154.9, "PW6B95-D3(BJ)": 137.9, "PBE0-D3(BJ)": 122.8, "r²SCAN-D4": 125.1}, {"member": "SiBr4 + Si2Cl6 → SiBr3SiCl3 + SiBrCl3", "ωB97M-V": 314.8, "PW6B95-D3(BJ)": 297.2, "PBE0-D3(BJ)": 305.8, "r²SCAN-D4": 318.7}, {"member": "SiBr4 + Si2H6 → SiH3SiBr3 + SiH3Br", "ωB97M-V": 253.7, "PW6B95-D3(BJ)": 227.9, "PBE0-D3(BJ)": 229.0, "r²SCAN-D4": 242.5}, {"member": "SiBr4 + Si2H6 → SiHBr3 + SiH3SiH2Br", "ωB97M-V": 174.2, "PW6B95-D3(BJ)": 158.1, "PBE0-D3(BJ)": 153.1, "r²SCAN-D4": 161.8}, {"member": "SiBr4 + SiCl4 → SiBr3Cl + SiBrCl3", "ωB97M-V": 213.7, "PW6B95-D3(BJ)": 199.9, "PBE0-D3(BJ)": 198.2, "r²SCAN-D4": 210.1}, {"member": "SiBr4 + SiH(CH3)3 → SiHBr3 + SiBr(CH3)3", "ωB97M-V": 157.8, "PW6B95-D3(BJ)": 146.1, "PBE0-D3(BJ)": 144.1, "r²SCAN-D4": 152.1}, {"member": "SiBr4 + SiH2Cl2 → SiBr3Cl + SiH2BrCl", "ωB97M-V": 181.6, "PW6B95-D3(BJ)": 171.2, "PBE0-D3(BJ)": 168.7, "r²SCAN-D4": 179.1}, {"member": "SiBr4 + SiH2Cl2 → SiHBr3 + SiHBrCl2", "ωB97M-V": 180.2, "PW6B95-D3(BJ)": 163.9, "PBE0-D3(BJ)": 158.3, "r²SCAN-D4": 165.7}, {"member": "SiBr4 + SiH2Cl2 → SiHCl2SiBr3 + HBr", "ωB97M-V": 267.3, "PW6B95-D3(BJ)": 244.2, "PBE0-D3(BJ)": 231.7, "r²SCAN-D4": 236.6}, {"member": "SiBr4 + SiH2I2 → SiBr3I + SiH2BrI", "ωB97M-V": 176.0, "PW6B95-D3(BJ)": 156.5, "PBE0-D3(BJ)": 154.0, "r²SCAN-D4": 168.1}, {"member": "SiBr4 + SiH3N(CH3)2 → SiBr3N(CH3)2 + SiH3Br", "note": "Its own record has doubts.", "ωB97M-V": 70.6, "PW6B95-D3(BJ)": 65.1, "PBE0-D3(BJ)": 65.0, "r²SCAN-D4": 76.7}, {"member": "SiBr4 + SiH4 → SiH3SiBr3 + HBr", "ωB97M-V": 254.2, "PW6B95-D3(BJ)": 234.3, "PBE0-D3(BJ)": 221.5, "r²SCAN-D4": 226.2}, {"member": "SiBr4 + SiHCl3 → SiBr3SiCl3 + HBr", "ωB97M-V": 284.4, "PW6B95-D3(BJ)": 260.7, "PBE0-D3(BJ)": 249.3, "r²SCAN-D4": 254.6}, {"member": "SiBr4 + TiCl4 → SiBr3Cl + TiBrCl3", "ωB97M-V": 121.0, "PW6B95-D3(BJ)": 106.7, "PBE0-D3(BJ)": 108.3, "r²SCAN-D4": 117.8}, {"member": "SiBr4 + Zn(C2H5)2 → SiBr3CH2CH3 + Zn(C2H5)Br", "ωB97M-V": 82.2, "PW6B95-D3(BJ)": 69.5, "PBE0-D3(BJ)": 73.2, "r²SCAN-D4": 77.7}], "agreement": {"margin": 4.0, "all methods": {"on_each_member's_sign": {"agree": 38, "disagree": 1, "too_close_to_tell": 2}, "on_each_pair's_order": {"agree": 749, "disagree": 22, "too_close_to_tell": 49}}, "PW6B95-D3(BJ) against ωB97M-V": {"on_each_member's_sign": {"agree": 38, "disagree": 1, "too_close_to_tell": 2}, "on_each_pair's_order": {"agree": 770, "disagree": 6, "too_close_to_tell": 44}, "mean_difference": -9.71, "mean_absolute_difference_as_percent_of_the_mean_size": 9.4, "mean_absolute_difference_in_changes_between_members_as_percent_of_their_mean_size": 10.4}, "PBE0-D3(BJ) against ωB97M-V": {"on_each_member's_sign": {"agree": 39, "disagree": 1, "too_close_to_tell": 1}, "on_each_pair's_order": {"agree": 772, "disagree": 4, "too_close_to_tell": 44}, "mean_difference": -13.7, "mean_absolute_difference_as_percent_of_the_mean_size": 11.8, "mean_absolute_difference_in_changes_between_members_as_percent_of_their_mean_size": 11.9}, "r²SCAN-D4 against ωB97M-V": {"on_each_member's_sign": {"agree": 39, "disagree": 0, "too_close_to_tell": 2}, "on_each_pair's_order": {"agree": 766, "disagree": 10, "too_close_to_tell": 44}, "mean_difference": -8.14, "mean_absolute_difference_as_percent_of_the_mean_size": 7.9, "mean_absolute_difference_in_changes_between_members_as_percent_of_their_mean_size": 11.8}}}]}